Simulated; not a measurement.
{"series": "Sb clusters on W(110), with half a layer of O in threefold hollows (2×1)", "what_changes": "the number of atoms", "about": "These values are gathered from the members' own records, and the series may have further members that aren't given here. A pair of members is compared in the methods that have both. The methods disagree on it if two put it in opposite orders, each by more than any stated margin, and it's otherwise too close to tell if one is within that margin. Signs are counted likewise. A percentage is null where the mean size is within the margin. Agreement between methods doesn't show that they're right.", "quantities": [{"quantity": "binding of the last atom, against a lone adatom, in eV", "methods_and_checks": ["Slab DFT in our DFT code, on the lowest flat and heaped clusters that a search with learned potentials and DFT found. Each semilocal method relaxed those, and any hybrid's or VASP's values are single points. A positive binding is a gain. One that breaks or much stretches a bond of the slab counts as reacted, and is used only where no other was found, or where most clusters react. A cluster is heaped if an atom sits on top of others, or stands over 1.2 Å above one and clearly further from the slab, so an upright one counts. Any other is called flat, and can be tilted, puckered or even three-dimensional. Either may be a saddle. This method missed our own marks against measurements. In r²SCAN+rVV10, dimers' binding on metals had a median error of 47% (0.09 eV; always guessing the measured median gives 34%), too strong in 6 of 14, with the right sign in 10 of 11 changes over 0.1 eV. Lone atoms' binding, nearly all on metals, had a median error of 26% (0.53 eV; always guessing the measured median gives 15%), too strong in 21 of 26, with the right sign in 48 of 62 changes over 0.1 eV. Whether the flat cluster of six is the lower gave the observed wetting in 50 of 59 pairs, and wrongly said 'wets' in 9 and 'does not wet' in 0, while guessing that metals alone are wetted gets 50. No nitride, silica or passivated face was among these. The search can miss a form's lowest cluster, and the slab, its mesh or a sheet's cell can be too small. A search of twice the effort from another seed, on 25 random pairs whose surface mostly stays intact, ended over 0.1 eV lower for 8 of 129 structures and as much higher for 1 (by at most 1.2 eV, or 11% of that one's binding against free atoms). It found 6 forms that the first hadn't, and missed 3. With a denser mesh (and a metal one layer thicker) or a wider sheet, the binding per atom of 12 clusters of four against free atoms moved by at most 0.09 eV (2%). Heaped less flat moved by at most 0.11 eV (10% of its mean size), but for one case whose new search missed the lowest heap, by 2.0 eV."], "members": [{"member": "2 atoms", "r²SCAN+rVV10": -0.11, "RPBE": -0.08, "PBEsol": -0.08}, {"member": "3 atoms", "note": "Its own record lists doubts.", "r²SCAN+rVV10": -0.05, "RPBE": -0.06, "PBEsol": 0.0}, {"member": "4 atoms", "note": "Its flat form's atoms differ in height by 1.1 Å, so that form isn't a level layer. Its own record lists doubts.", "r²SCAN+rVV10": -1.23, "RPBE": -1.08, "PBEsol": -1.35}, {"member": "5 atoms", "note": "Its flat form's atoms differ in height by 1.1 Å, so that form isn't a level layer. Its own record lists doubts.", "r²SCAN+rVV10": -0.12, "RPBE": -0.2, "PBEsol": -0.08}, {"member": "6 atoms", "note": "Its flat form's atoms differ in height by 1.1 Å, so that form isn't a level layer. Its own record lists doubts.", "r²SCAN+rVV10": -0.11, "RPBE": -0.16, "PBEsol": -0.03}], "agreement": {"margin": 0.05, "all methods": {"on_each_member's_sign": {"agree": 3, "disagree": 0, "too_close_to_tell": 2}, "on_each_pair's_order": {"agree": 5, "disagree": 0, "too_close_to_tell": 5}}, "RPBE against r²SCAN+rVV10": {"on_each_member's_sign": {"agree": 4, "disagree": 0, "too_close_to_tell": 1}, "on_each_pair's_order": {"agree": 6, "disagree": 0, "too_close_to_tell": 4}, "mean_difference": 0.008, "mean_absolute_difference_as_percent_of_the_mean_size": 19.8, "mean_absolute_difference_in_changes_between_members_as_percent_of_their_mean_size": 22.8}, "PBEsol against r²SCAN+rVV10": {"on_each_member's_sign": {"agree": 3, "disagree": 0, "too_close_to_tell": 2}, "on_each_pair's_order": {"agree": 6, "disagree": 0, "too_close_to_tell": 4}, "mean_difference": 0.016, "mean_absolute_difference_as_percent_of_the_mean_size": 19.8, "mean_absolute_difference_in_changes_between_members_as_percent_of_their_mean_size": 17.7}}}, {"quantity": "heaped less flat, for the whole cluster (positive if flat is lower), in eV", "methods_and_checks": ["Slab DFT in our DFT code, on the lowest flat and heaped clusters that a search with learned potentials and DFT found. Each semilocal method relaxed those, and any hybrid's or VASP's values are single points. A positive binding is a gain. One that breaks or much stretches a bond of the slab counts as reacted, and is used only where no other was found, or where most clusters react. A cluster is heaped if an atom sits on top of others, or stands over 1.2 Å above one and clearly further from the slab, so an upright one counts. Any other is called flat, and can be tilted, puckered or even three-dimensional. Either may be a saddle. This method missed our own marks against measurements. In r²SCAN+rVV10, dimers' binding on metals had a median error of 47% (0.09 eV; always guessing the measured median gives 34%), too strong in 6 of 14, with the right sign in 10 of 11 changes over 0.1 eV. Lone atoms' binding, nearly all on metals, had a median error of 26% (0.53 eV; always guessing the measured median gives 15%), too strong in 21 of 26, with the right sign in 48 of 62 changes over 0.1 eV. Whether the flat cluster of six is the lower gave the observed wetting in 50 of 59 pairs, and wrongly said 'wets' in 9 and 'does not wet' in 0, while guessing that metals alone are wetted gets 50. No nitride, silica or passivated face was among these. The search can miss a form's lowest cluster, and the slab, its mesh or a sheet's cell can be too small. A search of twice the effort from another seed, on 25 random pairs whose surface mostly stays intact, ended over 0.1 eV lower for 8 of 129 structures and as much higher for 1 (by at most 1.2 eV, or 11% of that one's binding against free atoms). It found 6 forms that the first hadn't, and missed 3. With a denser mesh (and a metal one layer thicker) or a wider sheet, the binding per atom of 12 clusters of four against free atoms moved by at most 0.09 eV (2%). Heaped less flat moved by at most 0.11 eV (10% of its mean size), but for one case whose new search missed the lowest heap, by 2.0 eV."], "members": [{"member": "4 atoms", "note": "Its flat form's atoms differ in height by 1.1 Å, so that form isn't a level layer. Its own record lists doubts.", "r²SCAN+rVV10": 0.94, "RPBE": 0.34, "PBEsol": 0.91}, {"member": "5 atoms", "note": "Its flat form's atoms differ in height by 1.1 Å, so that form isn't a level layer. Its own record lists doubts.", "r²SCAN+rVV10": 1.04, "RPBE": 0.7, "PBEsol": 1.02}, {"member": "6 atoms", "note": "Its flat form's atoms differ in height by 1.1 Å, so that form isn't a level layer. Its own record lists doubts.", "r²SCAN+rVV10": 0.75, "RPBE": 0.28, "PBEsol": 0.78}], "agreement": {"margin": 0.05, "all methods": {"on_each_member's_sign": {"agree": 3, "disagree": 0}, "on_each_pair's_order": {"agree": 3, "disagree": 0}}, "RPBE against r²SCAN+rVV10": {"on_each_member's_sign": {"agree": 3, "disagree": 0}, "on_each_pair's_order": {"agree": 3, "disagree": 0}, "mean_difference": -0.47, "mean_absolute_difference_as_percent_of_the_mean_size": 51.6, "mean_absolute_difference_in_changes_between_members_as_percent_of_their_mean_size": 89.7}, "PBEsol against r²SCAN+rVV10": {"on_each_member's_sign": {"agree": 3, "disagree": 0}, "on_each_pair's_order": {"agree": 3, "disagree": 0}, "mean_difference": -0.00667, "mean_absolute_difference_as_percent_of_the_mean_size": 2.9, "mean_absolute_difference_in_changes_between_members_as_percent_of_their_mean_size": 20.7}}}]}